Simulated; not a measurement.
{"property": "nucleation of a metal on a surface: a small cluster, flat against heaped", "metal": "Au", "atoms": 4, "substrate": "Cu(111)", "series": ["Au clusters on Cu(111), by the number of atoms", "Clusters of 4 atoms on Cu(111), by the metal", "Clusters of 4 Au atoms, by the substrate"], "slab": "The slab was cut from the bulk crystal, and its lowest 32 atoms are held. Its cell has 64 atoms.", "method": "Plane-wave PAW DFT, with a dipole correction, a 3×3 k-mesh and 0.15 eV of Gaussian smearing, from which the energies are extrapolated to none. r²SCAN+rVV10 (cutoff 450 eV) chose the structures. RPBE (420 eV) and PBEsol (420 eV) relaxed those again wherever they give a value, with no wider search. Each of these has its own lattice constant. In the DFT code each final energy had a search for lower electronic states with collinear spins, which doesn't try every magnetic order. There is no spin–orbit, zero-point or thermal term, and no vibrations were calculated. The free atom is in each method's lowest state, which needn't be the real atom's.", "search": "The learned potentials PET-MAD-S v1.6.0 and PET-OMat-S v1.0.0 (with D3) relaxed 200 random, grown and altered starts, and any that split or came within 4.3 Å of its periodic image was dropped. r²SCAN+rVV10 at 450 eV on a 2×2 k-mesh shifted off Γ began to relax 19 of their low structures, and went on with 8, of which 4 had the full settings. A potential also chose some of the relaxations' steps, but every structure here ends on DFT's own forces (at most 0.06 eV/Å, or 0.08 in the other relaxed methods).", "definitions": "A cluster is heaped if an atom sits on top of others, or stands over 1.2 Å above one and clearly further from the slab, so an upright one counts. Any other is called flat, and can be tilted, puckered or even three-dimensional. Either may be a saddle. One under which a bond of the slab has parted counts apart, as reacted. Reactions, alloying and defects weren't searched for. But for their difference, the energies are of the lower of flat and heaped, and a positive binding is a gain.", "known_errors": "This method missed our own marks against measurements. In r²SCAN+rVV10, dimers' binding on metals had a median error of 47% (0.09 eV; always guessing the measured median gives 34%), too strong in 6 of 14, with the right sign in 10 of 11 changes over 0.1 eV. Lone atoms' binding, nearly all on metals, had a median error of 26% (0.53 eV; always guessing the measured median gives 15%), too strong in 21 of 26, with the right sign in 48 of 62 changes over 0.1 eV. Whether the flat cluster of six is the lower gave the observed wetting in 50 of 59 pairs, and wrongly said 'wets' in 9 and 'does not wet' in 0, while guessing that metals alone are wetted gets 50. No nitride, silica or passivated face was among these. A search of twice the effort from another seed, on 25 random pairs of this sort, ended over 0.1 eV lower for 8 of 129 structures and as much higher for 1 (by at most 1.2 eV, or 11% of that one's binding against free atoms). It found 6 forms that the first hadn't, and missed 3. With a denser mesh (and a metal one layer thicker) or a wider sheet, the binding per atom of 12 clusters of four against free atoms moved by at most 0.09 eV (2%). Heaped less flat moved by at most 0.11 eV (10% of its mean size), but for one case whose new search missed the lowest heap, by 2.0 eV.", "doubts": ["Some of these results are doubtful; see the notes after them."], "energies_eV": {"heaped less flat, for the whole cluster (positive if flat is lower)": {"r²SCAN+rVV10": 0.77, "RPBE": 0.44, "PBEsol": 0.72}, "binding per atom, against lone adatoms": {"r²SCAN+rVV10": 0.14, "RPBE": 0.01, "PBEsol": 0.17}, "binding of the last atom, against a lone adatom": {"r²SCAN+rVV10": 0.17, "RPBE": -0.06, "PBEsol": 0.21}, "energy per atom over the bulk metal": {"r²SCAN+rVV10": 0.22, "RPBE": 0.0, "PBEsol": 0.24}, "binding per atom, against free atoms": {"r²SCAN+rVV10": 3.6, "RPBE": 2.46, "PBEsol": 3.49}, "binding against two clusters, of 2 and 2 atoms": {"r²SCAN+rVV10": 0.42, "RPBE": 0.13, "PBEsol": 0.46}}, "agreement_on_the_sign": {"heaped less flat, for the whole cluster (positive if flat is lower)": "all 3 methods agree", "binding per atom, against lone adatoms": "too close to tell, as a value is within 0.04 eV of zero"}, "structures_in_r²SCAN+rVV10": {"surface_cell_ang": [[10.07, 0.0], [5.04, 8.72]], "flat": {"shape": "planar", "raised_atoms": 0, "distances_between_neighbours_ang": [2.7, 2.75, 2.83, 2.91], "each_atom's_nearest_in_the_slab_ang": ["Cu 2.49, Cu 2.51, Cu 2.65", "Cu 2.51, Cu 2.52, Cu 2.63", "Cu 2.60, Cu 2.60, Cu 2.64", "Cu 2.49, Cu 2.51, Cu 2.64"], "heights_over_the_clean_slab's_highest_atom_but_H_ang": [2.04, 2.06, 2.16, 2.04], "largest_move_of_a_slab_atom_but_H_ang": 0.13, "bader_charge_e": -1.0, "atoms'_Hirshfeld_moments_muB": [0.0, 0.0, 0.0, 0.0], "moment_of_the_cell_muB": 0.0, "work_function_eV": 4.72, "binding_within_the_cluster_lifted_off_and_frozen_eV": 6.0, "binding_of_that_frozen_cluster_to_the_slab_eV": 8.41, "distance_to_its_periodic_image_ang": 4.6, "atoms_from_its_middle_ang": ["Au -1.16 1.82 -0.04", "Au 1.75 1.75 -0.02", "Au 0.32 -0.59 0.09", "Au -0.91 -2.99 -0.04"], "nearest_slab_atoms_ang": ["Cu 0.37 -3.49 -2.11", "Cu -0.96 3.18 -2.12", "Cu -2.25 -3.45 -2.10", "Cu -2.26 0.90 -2.09", "Cu 2.89 0.91 -2.09", "Cu 1.57 3.16 -2.10", "Cu 1.61 -1.28 -2.06", "Cu -0.97 -1.29 -2.06", "Cu 0.31 0.94 -2.06", "Cu -0.96 -5.60 -1.96", "Cu -3.43 3.08 -2.01"]}, "heaped": {"shape": "three-dimensional", "raised_atoms": 1, "distances_between_neighbours_ang": [2.66, 2.68, 2.7, 2.89], "each_atom's_nearest_in_the_slab_ang": ["Cu 2.52, Cu 2.52, Cu 2.55", "Cu 2.51, Cu 2.53, Cu 2.55", "Cu 2.48, Cu 2.53, Cu 2.54", "Cu 3.79"], "heights_over_the_clean_slab's_highest_atom_but_H_ang": [2.04, 2.04, 2.05, 3.66], "largest_move_of_a_slab_atom_but_H_ang": 0.07, "bader_charge_e": -0.88, "atoms'_Hirshfeld_moments_muB": [0.0, 0.0, 0.0, 0.0], "moment_of_the_cell_muB": 0.0, "work_function_eV": 4.99, "binding_within_the_cluster_lifted_off_and_frozen_eV": 5.51, "binding_of_that_frozen_cluster_to_the_slab_eV": 8.13, "distance_to_its_periodic_image_ang": 6.5, "atoms_from_its_middle_ang": ["Au -0.46 -1.76 -0.41", "Au 2.04 -0.31 -0.41", "Au -1.57 1.76 -0.40", "Au -0.02 0.32 1.21"], "nearest_slab_atoms_ang": ["Cu -0.39 1.09 -2.48", "Cu 2.12 1.14 -2.46", "Cu -1.74 -1.09 -2.46", "Cu -0.44 -3.31 -2.40", "Cu 3.38 -1.10 -2.40", "Cu -1.69 3.31 -2.40", "Cu -2.98 1.10 -2.41", "Cu 0.84 -1.11 -2.50"]}}, "lone_adatom": {"binding_against_the_free_atom_eV": {"r²SCAN+rVV10": 3.46, "RPBE": 2.45, "PBEsol": 3.32}, "in_r²SCAN+rVV10": {"each_atom's_nearest_in_the_slab_ang": ["Cu 2.50, Cu 2.50, Cu 2.50"], "heights_over_the_clean_slab's_highest_atom_but_H_ang": [1.99], "largest_move_of_a_slab_atom_but_H_ang": 0.06, "bader_charge_e": -0.32, "atoms'_Hirshfeld_moments_muB": [0.0], "moment_of_the_cell_muB": 0.0, "work_function_eV": 4.73}}, "free_atom's_unpaired_electrons": {"r²SCAN+rVV10": 1.0, "RPBE": 1.0, "PBEsol": 1.0}, "bulk_metal_cohesive_energy_eV": {"r²SCAN+rVV10": 3.82, "RPBE": 2.46, "PBEsol": 3.73}, "clean_slab_in_r²SCAN+rVV10": {"work_function_eV": 4.93}, "other_runs": "Those of the lone adatom, the clean slab and the other references are in this pair's record of two atoms, and each smaller cluster's in its own.", "notes_on_the_results": {"doubts": ["With 4 Au a learned potential gave a lower structure that came too near its periodic image, such as an endless chain, so a larger cell may hold a lower and longer shape."]}, "run_times": ["search for a cluster's structures on the learned potential PET-MAD-S v1.6.0 (68 atoms): 398 s on 8 vCPUs (AMD EPYC).", "search for a cluster's structures on the learned potential PET-OMat-S v1.0.0 (68 atoms): 211 s on 8 vCPUs (AMD EPYC).", "r²SCAN+rVV10 points of a first look at a cluster (first steps chosen on PET-MAD-S v1.6.0, corrected to them), in the DFT code, 11 runs (68 atoms): 56 to 150 s each on 8 vCPUs (AMD EPYC, Intel Xeon).", "r²SCAN+rVV10 points of a first look at a cluster (first steps chosen on PET-OMat-S v1.0.0, corrected to them), in the DFT code, 8 runs (68 atoms): 50 to 193 s each on 8 vCPUs (AMD EPYC, Intel Xeon).", "r²SCAN+rVV10 points that relax a cluster, with the search for lower states (first steps chosen on PET-OMat-S v1.0.0, corrected to them), in the DFT code, 2 runs (68 atoms): 497 to 510 s each on 16 vCPUs (Intel Xeon).", "r²SCAN+rVV10 points that relax a cluster, with the search for lower states (first steps chosen on PET-MAD-S v1.6.0, corrected to them), in the DFT code, 2 runs (68 atoms): 437 to 473 s each on 16 vCPUs (AMD EPYC, Intel Xeon).", "RPBE points that relax a cluster, with the search for lower states (first steps chosen on PET-OMat-S v1.0.0, corrected to them), in the DFT code, 2 runs (68 atoms): 231 to 490 s each on 16 vCPUs (AMD EPYC, Intel Xeon).", "PBEsol points that relax a cluster, with the search for lower states (first steps chosen on PET-OMat-S v1.0.0, corrected to them), in the DFT code, 2 runs (68 atoms): 346 to 706 s each on 16 vCPUs (Intel Xeon).", "r²SCAN+rVV10 single points of a cluster lifted off its slab, with the search for lower states, in the DFT code, 2 runs (4 atoms): 40 to 225 s each on 8 vCPUs (AMD EPYC, Intel Xeon)."]}